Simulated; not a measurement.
{"material": "P-3m1 La₂O₂Se(01-11) on Pmn2₁ Cu₃PSe₄(010)", "family": "junctions of semiconductors and insulators", "design": {"substrate": "Cu3PSe4", "film": "La2O2Se", "fit": 1}, "method": "One abrupt interface between two stoichiometric slabs in vacuum, at 0 K, with the film strained to the substrate. Each crystal was relaxed beforehand in r²SCAN+rVV10 in VASP. The learned potential PET-MAD ranked its faces and endings, and with D3 chose the arrangement, and but for a ferromagnet set the film's thinning and inner displacements and each slab's far face, which DFT holds as they are. r²SCAN+rVV10 in our DFT code (PAW, 480 eV, dipole correction) relaxed up to 6 Å on each side of the interface, and the same atoms of each slab alone, for up to three pairs of endings. The values are those of the pair with the highest work of separation less what its two cuts cost in the potential. Band edges are those of the unstrained bulk crystals in HSE06, plus any spin–orbit shift from r²SCAN in VASP, lined up by the atoms' potentials in each slab's middle, and followed to the interface along any field there.", "check_against_measurements": {"summary": "The valence offsets were compared with published measurements on 103 pairs, whatever face was measured, and the conduction offsets on 40, many of them derived from measured gaps. They were 0.91 and 0.93 eV off (root mean square). Half of the valence offsets were within 0.38 eV, but 19 missed by over 1 eV, and the worst by 3.9 eV. Sorted afterwards, those with a face that is said to be made neutral by a partly filled plane, or with a warning of a field, did no better than predicting no change, and those with a gap of over 6 eV were about 1.2 eV off. The work and the dipole are unchecked. About a fifth of the library was added after this comparison: most of its magnets, ordered alloys and semimetals, every crystal of over 24 atoms, and those with Pr, Nd or a noble gas.", "properties": {"valence offset": {"bar": "missed, with a mean error in a change of 0.92 eV, against a bar of 0.35 and 1.76 for predicting no change", "least_change_taken_as_resolved": "0.95 eV"}, "conduction offset": {"bar": "missed, with a mean error in a change of 0.70 eV, against a bar of 0.35 and 1.42 for predicting no change", "least_change_taken_as_resolved": "0.95 eV"}}}, "warnings": ["Nothing tests whether the two crystals would react, or whether this interface could be grown. Other faces, endings or oxygen contents can give very different values."], "substrate": {"formula": "Cu3PSe4", "space_group": "Pmn2_1", "lattice_lengths_A": [7.638, 6.639, 6.357], "face": "(010)", "cells_in_the_ending": 1, "outer_planes_before_relaxing": "Cu₂Se₂, CuPSe₂ at 1.2 Å", "hse06_gap_eV": 1.07, "spin_orbit_coupling_included": true, "bare_ionisation_energy_eV": 5.27, "bare_electron_affinity_eV": 4.2}, "film": {"formula": "La2O2Se", "space_group": "P-3m1", "lattice_lengths_A": [4.074, 4.074, 7.153], "face": "(01-11)", "cells_in_the_ending": 1, "outer_planes_before_relaxing": "O, La₂Se at 0.9 Å, O at 1.8 Å", "hse06_gap_eV": 3.26, "spin_orbit_coupling_included": true, "bare_ionisation_energy_eV": 5.01, "bare_electron_affinity_eV": 1.75}, "fit": "3 cells of La₂O₂Se(01-11) on 2 of Cu₃PSe₄(010), with [1-101] along [101], in 97.1 Å² and 218 atoms; the film is strained by +4.0% and −4.2% in the plane and −0.1% along its normal", "values": {"valence_offset_eV": -0.39, "conduction_offset_eV": 1.8, "work_of_separation_J_per_m2": 0.5, "shortest_distance_across_A": 2.4, "interface_dipole_eV": -0.65, "alignment": "straddling (type I), with the lower conduction edge in Cu₃PSe₄ and the higher valence edge in Cu₃PSe₄"}, "standard_errors": {}, "definitions": {"valence_offset_eV": "The film's valence edge less the substrate's.", "conduction_offset_eV": "The film's conduction edge less the substrate's.", "work_of_separation_J_per_m2": "The energy to part the interface into two relaxed slabs, with the film still strained.", "shortest_distance_across_A": "The shortest distance between an atom of the substrate and one of the film.", "interface_dipole_eV": "How far joining raises the film's levels against the substrate's, from where a common vacuum level puts them."}, "search": ["the learned potential PET-MAD, with D3's dispersion, relaxed 32 placings, and has a work of separation of 0.59 J/m² for this one", "Cu₃PSe₄ ends, before relaxing and in one cell of its face, in Cu₂Se₂, CuPSe₂ at 1.2 Å", "La₂O₂Se ends, before relaxing and in one cell of its face, in O, La₂Se at 0.9 Å, O at 1.8 Å"], "other_endings": [], "bonding": "shortest distance across 2.40 Å (Se–Cu, the film's atom first); contacts within 1.17 times their covalent radii and 0.7 Å of both atoms' shortest: Se–Cu 1.0 per nm² at 2.40 Å, La–Se 4.1 per nm² at 3.15–3.47 Å, La–Cu 1.0 per nm² at 3.72 Å", "structure": {"cell_A": [[6.357, 7.638, 0.0], [-6.357, 7.638, 0.0], [0.0, 0.0, 57.6]], "symbols": "Se Se Cu Cu Se P Cu Se Se Cu P Se Cu Cu Se Se Se Se Cu Cu Se P Cu Se Se Cu P Se Cu Cu Se Se Se Se Cu Cu Se P Cu Se Se Cu P Se Cu Cu Se Se Se Se Cu Cu Se P Cu Se Se Cu P Se Cu Cu Se Se Se Se Cu Cu Se P Cu Se Se Cu P Se Cu Cu Se Se Se Se Cu Cu Se P Cu Se Se Cu P Se Cu Cu Se Se Se Se Cu Cu Se P Cu Se Se Cu P Se Cu Cu Se Se Se Se Cu Cu Se P Cu Se Se Cu P Se Cu Cu Se Se O La Se La O O La Se La O O La Se La O O La Se La O O La Se La O O La Se La O O La Se La O O La Se La O O La Se La O O La Se La O O La Se La O O La Se La O O La Se La O O La Se La O O La Se La O O La Se La O O La Se La O O La Se La O", "substrate_atoms": 128, "positions_from_the_learned_potential_A": [[-0.66, 9.65, 6.95], [-0.67, 13.28, 6.96], [-2.76, 9.48, 7.88], [3.58, 5.79, 7.88], [2.31, 3.82, 7.85], [0.05, 3.83, 8.09], [6.12, 7.65, 8.24], [-4.06, 7.64, 8.44], [-0.75, 11.46, 10.22], [-3.15, 11.46, 10.1], [-3.16, 7.64, 10.5], [-0.9, 7.64, 10.54], [0.09, 1.96, 11.43], [0.09, 5.67, 11.44], [-3.9, 9.49, 11.52], [2.46, 5.78, 11.52], [-0.72, 9.6, 13.68], [-0.72, 13.31, 13.68], [-3.09, 9.51, 13.78], [3.27, 5.76, 13.78], [2.29, 3.82, 14.73], [0.02, 3.82, 14.77], [-6.36, 7.64, 14.91], [-3.96, 7.64, 14.96], [-0.78, 11.46, 16.88], [-3.18, 11.46, 16.94], [-3.16, 7.64, 17.07], [-0.89, 7.64, 17.12], [0.09, 1.94, 18.06], [0.09, 5.69, 18.06], [-3.9, 9.49, 18.16], [2.46, 5.78, 18.16], [-0.72, 9.6, 20.32], [-0.72, 13.31, 20.32], [-3.09, 9.51, 20.42], [3.27, 5.76, 20.42], [2.29, 3.82, 21.37], [0.02, 3.82, 21.41], [-6.36, 7.64, 21.54], [-3.96, 7.64, 21.6], [-0.78, 11.46, 23.52], [-3.18, 11.46, 23.58], [-3.16, 7.64, 23.71], [-0.89, 7.64, 23.76], [0.09, 1.94, 24.7], [0.09, 5.69, 24.7], [-3.9, 9.49, 24.8], [2.46, 5.78, 24.8], [-0.71, 9.56, 26.97], [-0.68, 13.36, 26.99], [-3.07, 9.5, 27.04], [3.31, 5.75, 27.03], [2.31, 3.82, 27.96], [0.04, 3.83, 27.99], [-6.31, 7.65, 28.45], [-3.92, 7.63, 28.22], [-0.81, 11.5, 30.07], [3.14, 3.92, 30.2], [-3.1, 7.72, 30.3], [-0.85, 7.91, 30.54], [0.3, 1.93, 30.7], [0.25, 5.88, 30.71], [-3.85, 9.54, 31.41], [2.42, 5.82, 31.51], [-0.66, 2.01, 6.95], [-0.67, 5.64, 6.96], [3.59, 9.48, 7.88], [-2.77, 5.79, 7.88], [2.31, 11.45, 7.85], [0.05, 11.46, 8.09], [-0.24, 7.65, 8.24], [2.3, 7.64, 8.44], [-0.75, 3.82, 10.22], [-3.15, 3.82, 10.1], [3.19, 7.64, 10.5], [5.46, 7.64, 10.54], [0.09, 9.6, 11.43], [0.09, 13.31, 11.44], [2.46, 9.49, 11.52], [-3.9, 5.78, 11.52], [-0.72, 1.96, 13.68], [-0.72, 5.68, 13.68], [3.27, 9.51, 13.78], [-3.09, 5.76, 13.78], [2.29, 11.46, 14.73], [0.02, 11.46, 14.77], [0.0, 7.64, 14.91], [2.4, 7.64, 14.96], [-0.78, 3.82, 16.88], [-3.18, 3.82, 16.94], [3.2, 7.64, 17.07], [5.47, 7.64, 17.12], [0.09, 9.58, 18.06], [0.09, 13.33, 18.06], [2.46, 9.49, 18.16], [-3.9, 5.78, 18.16], [-0.72, 1.96, 20.32], [-0.72, 5.68, 20.32], [3.27, 9.51, 20.42], [-3.09, 5.76, 20.42], [2.29, 11.46, 21.37], [0.02, 11.46, 21.41], [0.0, 7.64, 21.54], [2.4, 7.64, 21.6], [-0.78, 3.82, 23.52], [-3.18, 3.82, 23.58], [3.2, 7.64, 23.71], [5.47, 7.64, 23.76], [0.09, 9.58, 24.7], [0.09, 13.33, 24.7], [2.46, 9.49, 24.8], [-3.9, 5.78, 24.8], [-0.69, 1.92, 27.01], [-0.71, 5.71, 26.97], [3.29, 9.46, 27.04], [-3.08, 5.76, 27.04], [2.28, 11.43, 27.89], [0.01, 11.45, 27.98], [0.06, 7.6, 28.32], [2.46, 7.59, 28.24], [-0.79, 3.89, 30.1], [-3.2, 3.89, 30.07], [3.16, 7.67, 30.37], [5.46, 7.61, 30.67], [0.08, 9.9, 31.63], [0.43, 13.32, 30.81], [2.44, 9.56, 31.28], [-3.71, 5.82, 31.41], [-0.19, 14.1, 50.65], [-4.43, 5.46, 50.17], [1.93, 3.09, 50.26], [-0.19, 0.88, 49.77], [-4.42, 7.54, 49.02], [1.93, 12.56, 47.83], [-0.19, 11.54, 47.08], [-0.19, 1.66, 46.87], [-4.42, 7.02, 46.73], [-0.18, 13.64, 46.02], [-0.18, 11.08, 44.66], [-0.18, 2.41, 43.9], [-4.42, 7.79, 43.76], [-0.18, 13.18, 43.62], [1.93, 12.15, 42.86], [-0.18, 1.95, 41.5], [-4.42, 8.55, 40.74], [-0.18, 13.94, 40.6], [1.93, 11.68, 40.46], [1.93, 3.02, 39.7], [-4.42, 8.12, 38.34], [-0.2, 14.72, 37.61], [1.92, 12.46, 37.49], [1.93, 2.57, 37.27], [-0.19, 1.55, 36.56], [-0.22, 14.16, 35.34], [-4.41, 5.64, 34.59], [-2.28, 3.42, 34.23], [-0.2, 1.07, 34.19], [-4.44, 7.78, 34.02], [-2.3, 6.47, 50.65], [-0.19, 5.46, 50.17], [-0.19, 10.73, 50.26], [-2.3, 8.52, 49.77], [-0.18, 7.54, 49.02], [-0.19, 4.92, 47.83], [-2.31, 3.91, 47.08], [-2.31, 9.3, 46.87], [-0.19, 7.02, 46.73], [-2.3, 6.0, 46.02], [-2.3, 3.44, 44.66], [-2.3, 10.05, 43.9], [-0.18, 7.79, 43.76], [-2.3, 5.54, 43.62], [-0.18, 4.51, 42.86], [-2.3, 9.59, 41.5], [-0.18, 8.55, 40.74], [-2.3, 6.3, 40.6], [-0.18, 4.05, 40.46], [-0.18, 10.65, 39.7], [-0.19, 8.13, 38.37], [-2.3, 7.1, 37.62], [-0.18, 4.83, 37.49], [-0.18, 10.2, 37.31], [-2.27, 9.23, 36.56], [-2.29, 6.58, 35.35], [-0.18, 5.64, 34.56], [1.91, 3.43, 34.22], [-2.31, 8.7, 34.2], [-0.17, 7.76, 33.9], [1.93, 6.47, 50.65], [4.05, 5.46, 50.17], [-2.31, 3.09, 50.26], [1.93, 8.52, 49.77], [4.05, 7.54, 49.02], [4.05, 4.92, 47.83], [1.93, 3.91, 47.08], [1.93, 9.3, 46.87], [4.05, 7.02, 46.73], [1.93, 6.0, 46.02], [1.93, 3.44, 44.66], [1.93, 10.05, 43.9], [4.05, 7.79, 43.76], [1.93, 5.54, 43.62], [-2.3, 12.15, 42.86], [1.93, 9.59, 41.5], [4.05, 8.55, 40.74], [1.93, 6.3, 40.6], [-2.3, 11.68, 40.46], [-2.3, 3.02, 39.7], [4.05, 8.11, 38.35], [1.94, 7.09, 37.64], [-2.3, 12.45, 37.48], [4.06, 10.22, 37.28], [1.91, 9.23, 36.61], [1.95, 6.59, 35.38], [4.03, 5.64, 34.54], [-0.2, 11.08, 33.73], [1.96, 8.7, 34.24], [4.06, 7.76, 33.89]], "relaxed_positions_A": [[-0.66, 9.65, 6.95], [-0.67, 13.28, 6.96], [-2.76, 9.48, 7.88], [3.58, 5.79, 7.88], [2.31, 3.82, 7.85], [0.05, 3.83, 8.09], [6.12, 7.65, 8.24], [-4.06, 7.64, 8.44], [-0.75, 11.46, 10.22], [-3.15, 11.46, 10.1], [-3.16, 7.64, 10.5], [-0.9, 7.64, 10.54], [0.09, 1.96, 11.43], [0.09, 5.67, 11.44], [-3.9, 9.49, 11.52], [2.46, 5.78, 11.52], [-0.72, 9.6, 13.68], [-0.72, 13.31, 13.68], [-3.09, 9.51, 13.78], [3.27, 5.76, 13.78], [2.29, 3.82, 14.73], [0.02, 3.82, 14.77], [-6.36, 7.64, 14.91], [-3.96, 7.64, 14.96], [-0.78, 11.46, 16.88], [-3.18, 11.46, 16.94], [-3.16, 7.64, 17.07], [-0.89, 7.64, 17.12], [0.09, 1.94, 18.06], [0.09, 5.69, 18.06], [-3.9, 9.49, 18.16], [2.46, 5.78, 18.16], [-0.72, 9.6, 20.32], [-0.72, 13.31, 20.32], [-3.09, 9.51, 20.42], [3.27, 5.76, 20.42], [2.29, 3.82, 21.37], [0.02, 3.82, 21.41], [-6.36, 7.64, 21.54], [-3.96, 7.64, 21.6], [-0.78, 11.46, 23.52], [-3.18, 11.46, 23.58], [-3.16, 7.64, 23.71], [-0.89, 7.64, 23.76], [0.09, 1.94, 24.7], [0.09, 5.69, 24.7], [-3.9, 9.49, 24.8], [2.46, 5.78, 24.8], [-0.71, 9.57, 26.96], [-0.69, 13.37, 26.98], [-3.08, 9.5, 27.05], [3.31, 5.73, 27.03], [2.31, 3.81, 27.99], [0.04, 3.83, 28.01], [-6.33, 7.65, 28.43], [-3.94, 7.62, 28.19], [-0.82, 11.46, 30.09], [3.13, 3.89, 30.23], [-3.12, 7.7, 30.29], [-0.86, 7.9, 30.51], [0.32, 1.92, 30.7], [0.25, 5.9, 30.69], [-3.84, 9.52, 31.44], [2.43, 5.81, 31.53], [-0.66, 2.01, 6.95], [-0.67, 5.64, 6.96], [3.59, 9.48, 7.88], [-2.77, 5.79, 7.88], [2.31, 11.45, 7.85], [0.05, 11.46, 8.09], [-0.24, 7.65, 8.24], [2.3, 7.64, 8.44], [-0.75, 3.82, 10.22], [-3.15, 3.82, 10.1], [3.19, 7.64, 10.5], [5.46, 7.64, 10.54], [0.09, 9.6, 11.43], [0.09, 13.31, 11.44], [2.46, 9.49, 11.52], [-3.9, 5.78, 11.52], [-0.72, 1.96, 13.68], [-0.72, 5.68, 13.68], [3.27, 9.51, 13.78], [-3.09, 5.76, 13.78], [2.29, 11.46, 14.73], [0.02, 11.46, 14.77], [0.0, 7.64, 14.91], [2.4, 7.64, 14.96], [-0.78, 3.82, 16.88], [-3.18, 3.82, 16.94], [3.2, 7.64, 17.07], [5.47, 7.64, 17.12], [0.09, 9.58, 18.06], [0.09, 13.33, 18.06], [2.46, 9.49, 18.16], [-3.9, 5.78, 18.16], [-0.72, 1.96, 20.32], [-0.72, 5.68, 20.32], [3.27, 9.51, 20.42], [-3.09, 5.76, 20.42], [2.29, 11.46, 21.37], [0.02, 11.46, 21.41], [0.0, 7.64, 21.54], [2.4, 7.64, 21.6], [-0.78, 3.82, 23.52], [-3.18, 3.82, 23.58], [3.2, 7.64, 23.71], [5.47, 7.64, 23.76], [0.09, 9.58, 24.7], [0.09, 13.33, 24.7], [2.46, 9.49, 24.8], [-3.9, 5.78, 24.8], [-0.69, 1.93, 27.0], [-0.71, 5.72, 26.96], [3.3, 9.46, 27.05], [-3.06, 5.75, 27.04], [2.28, 11.43, 27.9], [0.01, 11.46, 28.01], [0.04, 7.64, 28.3], [2.44, 7.59, 28.21], [-0.8, 3.88, 30.13], [-3.19, 3.87, 30.09], [3.14, 7.65, 30.37], [5.45, 7.62, 30.66], [0.09, 9.87, 31.68], [0.39, 13.31, 30.8], [2.44, 9.55, 31.31], [-3.74, 5.79, 31.4], [-0.19, 14.15, 50.75], [-4.43, 5.5, 50.27], [1.93, 3.14, 50.36], [-0.19, 0.92, 49.87], [-4.42, 7.58, 49.12], [1.93, 12.6, 47.93], [-0.19, 11.59, 47.18], [-0.19, 1.7, 46.98], [-4.42, 7.07, 46.83], [-0.18, 13.69, 46.12], [-0.18, 11.13, 44.76], [-0.18, 2.46, 44.0], [-4.42, 7.84, 43.86], [-0.18, 13.22, 43.73], [1.93, 12.19, 42.96], [-0.18, 1.99, 41.6], [-4.42, 8.6, 40.84], [-0.18, 13.98, 40.7], [1.93, 11.73, 40.56], [1.93, 3.06, 39.8], [-4.41, 8.15, 38.43], [-0.19, 14.74, 37.69], [1.93, 12.48, 37.56], [1.93, 2.59, 37.36], [-0.19, 1.57, 36.63], [-0.21, 14.15, 35.39], [-4.41, 5.64, 34.64], [-2.28, 3.41, 34.26], [-0.2, 1.06, 34.28], [-4.44, 7.76, 34.04], [-2.3, 6.51, 50.75], [-0.19, 5.5, 50.27], [-0.19, 10.77, 50.36], [-2.31, 8.56, 49.87], [-0.18, 7.58, 49.12], [-0.19, 4.97, 47.93], [-2.31, 3.95, 47.18], [-2.31, 9.34, 46.98], [-0.19, 7.07, 46.83], [-2.3, 6.05, 46.12], [-2.3, 3.49, 44.76], [-2.3, 10.1, 44.0], [-0.18, 7.84, 43.86], [-2.3, 5.59, 43.73], [-0.18, 4.56, 42.96], [-2.3, 9.63, 41.6], [-0.18, 8.6, 40.84], [-2.3, 6.35, 40.7], [-0.18, 4.09, 40.56], [-0.18, 10.7, 39.8], [-0.19, 8.15, 38.45], [-2.3, 7.12, 37.7], [-0.18, 4.85, 37.56], [-0.18, 10.22, 37.4], [-2.27, 9.24, 36.62], [-2.29, 6.59, 35.41], [-0.19, 5.65, 34.63], [1.9, 3.43, 34.21], [-2.32, 8.7, 34.27], [-0.18, 7.75, 33.9], [1.93, 6.51, 50.75], [4.05, 5.5, 50.27], [-2.31, 3.14, 50.36], [1.93, 8.56, 49.87], [4.05, 7.58, 49.12], [4.05, 4.97, 47.93], [1.93, 3.95, 47.18], [1.93, 9.34, 46.98], [4.05, 7.07, 46.83], [1.93, 6.05, 46.12], [1.93, 3.49, 44.76], [1.93, 10.1, 44.0], [4.05, 7.84, 43.86], [1.93, 5.59, 43.73], [-2.3, 12.19, 42.96], [1.93, 9.63, 41.6], [4.05, 8.6, 40.84], [1.93, 6.35, 40.7], [-2.3, 11.73, 40.56], [-2.3, 3.06, 39.8], [4.05, 8.14, 38.43], [1.94, 7.11, 37.71], [-2.3, 12.47, 37.55], [4.06, 10.24, 37.37], [1.91, 9.24, 36.66], [1.95, 6.58, 35.42], [4.03, 5.63, 34.6], [-0.19, 11.09, 33.73], [1.97, 8.69, 34.3], [4.06, 7.73, 33.9]], "largest_force_eV_per_A": 0.022}, "run_times": ["structure search with the learned potential PET-MAD and D3 (218 atoms): 262 s on 16 vCPUs (Intel Xeon).", "r²SCAN+rVV10 potentials and edges of a bulk crystal in our DFT code, 2 runs (5 to 16 atoms): 5 to 9 s each on 16 vCPUs (AMD EPYC).", "HSE06 band edges of a bulk crystal in our DFT code, 2 runs (5 to 16 atoms): 7 to 11 s each on 16 vCPUs (AMD EPYC).", "r²SCAN+rVV10 relaxation of a slab in our DFT code, 3 runs (90 to 218 atoms): 76 to 2,244 s each on 16 vCPUs (AMD EPYC, Intel Xeon).", "r²SCAN+rVV10 single point of a slab in our DFT code, 3 runs (90 to 218 atoms): 19 to 423 s each on 16 vCPUs (AMD EPYC)."]}